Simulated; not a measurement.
{"formula": "La3AuGeS7", "space_group": "P6_3", "property": "Bader charges", "method": {"name": "r²SCAN, with Bader's analysis of the density", "program": "our DFT code", "known_error": "In our tests on over 100 crystals, our DFT code's and VASP's mean charges of an element differed by 0.01 e in the median, and by about 0.3 e at most, in perchlorates, where our DFT code's match a calculation with all the electrons."}, "notes": ["A Bader charge is not an oxidation state: in a salt it's usually smaller, and in an alloy it also counts how the atoms share the space.", "Our own script averages the atoms' charges, and gives any maximum of the density on a bond between two like atoms of a non-metal or metalloid to those atoms.", "The values leave out spin–orbit coupling.", "The remaining notes are on the crystal's structure and ground state.", "The gap in r²SCAN is typically 20 to 30% too narrow, by our tests.", "With spin–orbit coupling a gap in r²SCAN is usually too narrow, so it needn't be nearer the real one than the gap without."], "values": {"mean_charges_e": {"La": 1.95, "Au": 0.0, "Ge": 1.44, "S": -1.04}, "mean_basin_volumes_Å3": {"La": 20.9, "Au": 20.1, "Ge": 12.1, "S": 26.6}}, "structure": {"cell": {"a": 10.455, "c": 5.931}, "sites": [["La", "6c", 0.1245, 0.358, 0], ["Au", "2a", 0, 0, 0.4753], ["Ge", "2b", "1/3", "2/3", 0.5855], ["S", "2b", "1/3", "2/3", 0.2163], ["S", "6c", 0.0913, 0.2642, 0.486], ["S", "6c", 0.1104, 0.5874, 0.7353]], "relaxed_in": "r²SCAN", "starting_structure": "a guess, made by putting other elements into another crystal's structure, and relaxing or resizing it with learned potentials"}, "ground_state": {"method": "r²SCAN", "program": "our DFT code", "energy_above_hull_meV_per_atom": 0, "magnetic_order": "none"}, "run_times": {"this_property": ["Our DFT code, r²SCAN single point with Bader charges (24 atoms, 112 k-points): 19 s on 16 vCPUs (AMD EPYC)."]}}